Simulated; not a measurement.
{"material": "Pm-3m TmMg(100) on R-3m AgInO₂(01-12)", "family": "metals on semiconductors and insulators", "design": {"substrate": "AgInO2", "film": "TmMg", "fit": 1}, "method": "One abrupt interface between two stoichiometric slabs in vacuum, at 0 K, with the film strained to the substrate. Indices are on the axes of each space group's standard setting. Each crystal was relaxed beforehand in r²SCAN+rVV10 in VASP. The learned potential PET-MAD ranked its faces and endings, and with D3 chose the arrangement, and but for magnetic metals and some other magnets set the film's thinning and inner displacements and each slab's far face, which DFT holds as they are. r²SCAN+rVV10 in our DFT code (PAW, 480 eV, dipole correction) relaxed up to 6 Å on each side of the interface, and the same atoms of each slab alone, for up to three pairs of endings. The values are those of the pair with the highest work of separation less the cost of its two cuts, which is the potential's less what the bare slabs gain in DFT. Band edges are those of the unstrained bulk crystals in HSE06, plus any spin–orbit shift from r²SCAN in VASP, lined up by the atoms' potentials in each slab's middle, and followed to the interface along any field there.", "check_against_measurements": {"summary": "The barriers were compared with published measurements on 249 pairs, whatever face was measured and with a pair's two barriers related by its measured gap, and were 0.45 eV off for electrons and 0.53 for holes (root mean square), with the largest misses on wide gaps. Their differences between two substrates under one metal beat predicting none, though for electrons only narrowly without the gaps of over 5 eV, but those between two metals on one substrate didn't: they were 0.44 eV off against 0.38, though 70% of those measured at 0.2 eV or more had the right sign. The works were compared with those of 62 pairs, mostly from liquid drops on ceramics or glass and then raised by 28% (the median by which the solid metals' calculated surface energies exceed their liquids' measured surface tensions), and were 0.76 J/m² too high on average, most of all on nitrides, SiC and diamond, and their differences were worse than predicting none (1.04 against 0.54 J/m²). The dipole is unchecked. Where two metals' barriers were calculated to differ by 0.65 eV or more, the measured difference was typically a third of that, so a ranking of metals is the calculation's, and may not hold in real contacts. The 25 electron barriers that were calculated at 0.6 eV or less, with 1.5 eV or more for holes, were 0.5 eV too low on average. About a fifth of the library was added after this comparison: most of its magnets, ordered alloys and semimetals, every crystal of over 24 atoms, and those with Pr, Nd or a noble gas. Eleven electron barriers with those metals, seven of them Cr's, were then 0.77 eV off, or 0.43 without Cr on BN, which was 2.2 eV too low. Three more were stopped unfinished.", "properties": {"electron barrier": {"bar": "missed, with an error in a change of substrate of 0.63 eV, against a bar of 0.40 and 1.31 for predicting no change", "least_change_taken_as_resolved": "0.65 eV"}, "hole barrier": {"bar": "missed, with an error in a change of substrate of 0.80 eV, against a bar of 0.40 and 1.71 for predicting no change", "least_change_taken_as_resolved": "0.8 eV"}}, "failed": {"a barrier's change between two metals on one substrate": "an error of 0.44 eV, against a bar of 0.40 and 0.38 for predicting no change", "work of separation": "an error in a change of 1.04 J/m², against a bar of 0.45 and 0.54 for predicting no change"}}, "known_limit": "Against measurements of liquid metals on crystals with a gap, this method's works of separation did worse than predicting no change. They are those of ideal, clean faces, and can be many times the measured ones, above all on diamond, SiC and nitrides. Where our DFT code holds a lanthanide's 4f shell in the core, it uses pslibrary's PAW files with an added f projector. That projector was set by agreement with VASP, so a repeat in VASP isn't wholly independent. Our DFT code often warns that a k-mesh, which is shifted off Γ, lacks the crystal's symmetry. For 107 bulk crystals with that warning, the HSE06 gaps were within 0.1 eV of VASP's. Its effect on the slabs is untested.", "warnings": ["The 4f electrons of Tm are held in the core, as for a trivalent atom, by pslibrary's PAW files with an added f projector that was set by agreement with VASP.", "Nothing tests how far the two crystals would react in time, or whether this interface could be grown. Other faces, endings or oxygen contents can give very different values."], "caution": "Some of these results are doubtful; see the notes after them.", "substrate": {"formula": "AgInO2", "space_group": "R-3m", "lattice_lengths_A": [3.275, 3.275, 18.912], "face": "(01-12)", "cells_in_the_ending": 1, "outer_planes_before_relaxing": "O, AgIn at 0.6 Å, O at 1.2 Å, O at 2.7 Å", "on_the_relaxed_bare_face": "each element's outermost atom lies at a depth of 0.0 Å for O, 0.6 Å for In and 0.7 Å for Ag", "hse06_gap_eV": 1.62, "r2scan_rvv10_gap_without_spin_orbit_coupling_eV": 0.7, "spin_orbit_coupling_included": true, "bare_ionisation_energy_eV": 6.28, "bare_electron_affinity_eV": 4.66}, "film": {"formula": "TmMg", "space_group": "Pm-3m", "lattice_lengths_A": [3.736, 3.736, 3.736], "face": "(100)", "cells_in_the_ending": 1, "outer_planes_before_relaxing": "Tm, Mg at 1.9 Å", "on_the_relaxed_bare_face": "each element's outermost atom lies at a depth of 0.0 Å for Tm and 1.8 Å for Mg", "note": "The lattice lengths are the unstrained crystal's, and the bare levels the strained film's.", "bare_work_function_eV": 3.17}, "fit": "8 cells of TmMg(100) on 5 of AgInO₂(01-12), with [010] along [20-2-1], in 107.8 Å² and 244 atoms; the film is strained by −1.5% and −2.0% in the plane and +2.4% along its normal", "values": {"electron_barrier_eV": -0.48, "hole_barrier_eV": 2.1, "work_of_separation_J_per_m2": 5.6, "shortest_distance_across_A": 2.0, "interface_dipole_eV": -1.01}, "standard_errors": {"electron_barrier_eV": 0.48, "hole_barrier_eV": 0.48, "interface_dipole_eV": 0.48}, "definitions": {"electron_barrier_eV": "The substrate's conduction edge less the Fermi level.", "hole_barrier_eV": "The Fermi level less the substrate's valence edge.", "work_of_separation_J_per_m2": "The energy to part the interface into two relaxed slabs, with the film still strained.", "shortest_distance_across_A": "The shortest distance between an atom of the substrate and one of the film.", "interface_dipole_eV": "How far joining raises the film's levels against the substrate's, from where a common vacuum level puts them.", "standard_errors": "Rough allowances for tied endings, a field in a slab, charge in r²SCAN's bands or a semimetal's gap on the k-mesh. They aren't statistical, and leave out the method's own error."}, "search": ["the learned potential PET-MAD, with D3's dispersion, relaxed 32 placings of 2 pairs of endings, and has a work of separation of 4.15 J/m² for this one", "AgInO₂ ends, before relaxing and in one cell of its face, in O, AgIn at 0.6 Å, O at 1.2 Å, O at 2.7 Å", "TmMg ends, before relaxing and in one cell of its face, in Tm, Mg at 1.9 Å", "the potential has no spin, and was given Y in place of Tm"], "other_endings": [], "bonding": "shortest distance across 2.00 Å (Mg–O, the film's atom first); contacts within 1.17 times their covalent radii and 0.7 Å of both atoms' shortest: Mg–O 4.6 per nm² at 2.00–2.04 Å, Tm–O 21.3 per nm² at 2.03–2.31 Å", "structure": {"cell_A": [[3.275, 6.582, 0.0], [-13.102, 6.582, 0.0], [0.0, 0.0, 51.84]], "symbols": "O Ag In O O Ag In O O Ag In O O Ag In O O Ag In O O Ag In O O Ag In O O Ag In O O Ag In O O Ag In O O Ag In O O Ag In O O Ag In O O Ag In O O Ag In O O Ag In O O Ag In O O Ag In O O Ag In O O Ag In O O Ag In O O Ag In O O Ag In O O Ag In O O Ag In O O Ag In O O Ag In O O Ag In O O Ag In O O Ag In O O Ag In O O Ag In O O Ag In O O Ag In O O Ag In O O Ag In O O Ag In O O Ag In O O Ag In O O Ag In O O Ag In O O Ag In O O Ag In O O Ag In O O Ag In O Mg Tm Mg Tm Mg Tm Mg Tm Mg Tm Mg Tm Mg Tm Mg Tm Mg Tm Mg Tm Mg Tm Mg Tm Mg Tm Mg Tm Mg Tm Mg Tm Mg Tm Mg Tm Mg Tm Mg Tm Mg Tm Mg Tm Mg Tm Mg Tm Mg Tm Mg Tm Mg Tm Mg Tm Mg Tm Mg Tm Mg Tm Mg Tm", "substrate_atoms": 180, "positions_from_the_learned_potential_A": [[-9.83, 8.63, 6.52], [-9.83, 6.66, 7.21], [-8.19, 9.75, 7.16], [-9.83, 11.18, 7.62], [-8.19, 9.46, 9.29], [-8.19, 7.47, 9.88], [-9.83, 10.78, 9.79], [-8.19, 12.05, 10.41], [-9.83, 10.26, 11.92], [-9.83, 8.27, 12.52], [-8.19, 11.56, 12.52], [-9.83, 12.87, 13.11], [-8.19, 11.08, 14.64], [-8.19, 9.09, 15.23], [-9.83, 12.38, 15.23], [-8.19, 7.1, 15.83], [-9.83, 11.89, 17.35], [-9.83, 9.9, 17.95], [-8.19, 6.61, 17.95], [-9.83, 7.92, 18.55], [-11.46, 6.12, 20.07], [-8.19, 10.72, 20.67], [-9.83, 7.43, 20.67], [-8.19, 8.73, 21.26], [-9.83, 6.94, 22.79], [-9.83, 11.53, 23.38], [-8.19, 8.24, 23.38], [-9.83, 9.55, 23.98], [-8.18, 7.79, 25.57], [-11.41, 5.82, 25.84], [-9.82, 9.15, 26.07], [-8.15, 10.47, 26.47], [-9.83, 9.08, 28.23], [-9.83, 7.07, 28.49], [-8.38, 10.77, 28.57], [-11.89, 6.19, 31.52], [-6.55, 8.63, 6.52], [-6.55, 6.66, 7.21], [-4.91, 9.75, 7.16], [-6.55, 11.18, 7.62], [-4.91, 9.46, 9.29], [-4.91, 7.47, 9.88], [-6.55, 10.78, 9.79], [-8.19, 5.47, 10.41], [-6.55, 10.26, 11.92], [-6.55, 8.27, 12.52], [-8.19, 4.98, 12.52], [-9.83, 6.29, 13.11], [-8.19, 4.49, 14.64], [-4.91, 9.09, 15.23], [-9.83, 5.8, 15.23], [-4.91, 7.1, 15.83], [-9.83, 5.31, 17.35], [-6.55, 9.9, 17.95], [-4.91, 6.61, 17.95], [-6.55, 7.92, 18.55], [-8.19, 6.12, 20.07], [-8.19, 4.14, 20.67], [-6.55, 7.43, 20.67], [-4.91, 8.73, 21.26], [-6.55, 6.94, 22.79], [-9.83, 4.95, 23.38], [-4.91, 8.24, 23.38], [-6.55, 9.55, 23.98], [-4.95, 7.72, 25.55], [-8.09, 5.76, 26.07], [-6.54, 9.09, 26.15], [-4.86, 10.34, 26.74], [-6.74, 9.11, 28.42], [-5.87, 6.15, 28.51], [-4.84, 10.33, 28.9], [-9.78, 5.18, 29.27], [-3.28, 8.63, 6.52], [-3.27, 6.66, 7.21], [-4.91, 3.17, 7.16], [-6.55, 4.59, 7.62], [-4.91, 2.88, 9.29], [-1.64, 7.47, 9.88], [-6.55, 4.2, 9.79], [-4.91, 5.47, 10.41], [-6.55, 3.68, 11.92], [-3.28, 8.27, 12.52], [-4.91, 4.98, 12.52], [-6.55, 6.29, 13.11], [-4.91, 4.49, 14.64], [-4.91, 2.51, 15.23], [-6.55, 5.8, 15.23], [-1.64, 7.1, 15.83], [-6.55, 5.31, 17.35], [-6.55, 3.32, 17.95], [-1.64, 6.61, 17.95], [-3.28, 7.92, 18.55], [-4.91, 6.12, 20.07], [-4.91, 4.14, 20.67], [-3.28, 7.43, 20.67], [-1.64, 8.73, 21.26], [-3.28, 6.94, 22.79], [-6.55, 4.95, 23.38], [-1.64, 8.24, 23.38], [-3.28, 9.55, 23.98], [-1.65, 7.7, 25.49], [-4.91, 5.63, 25.93], [-3.3, 8.96, 26.14], [-4.96, 3.66, 26.74], [-3.3, 8.33, 28.36], [-2.95, 5.89, 28.19], [-4.86, 3.16, 28.91], [-7.69, 6.53, 31.49], [-0.0, 2.05, 6.52], [0.0, 0.08, 7.21], [-11.46, 9.75, 7.16], [-0.0, 4.59, 7.62], [-11.46, 9.46, 9.29], [-11.46, 7.47, 9.88], [0.0, 4.2, 9.79], [1.64, 5.47, 10.41], [0.0, 3.68, 11.92], [0.0, 1.69, 12.52], [1.64, 4.98, 12.52], [0.0, 6.29, 13.11], [1.64, 4.49, 14.64], [-11.46, 9.09, 15.23], [0.0, 5.8, 15.23], [-11.46, 7.1, 15.83], [0.0, 5.31, 17.35], [0.0, 3.32, 17.95], [-11.46, 6.61, 17.95], [0.0, 1.33, 18.55], [1.64, 6.12, 20.07], [1.64, 4.14, 20.67], [0.0, 0.85, 20.67], [-11.46, 8.73, 21.26], [0.0, 0.36, 22.79], [0.0, 4.95, 23.38], [-11.46, 8.24, 23.38], [0.0, 2.96, 23.98], [-11.44, 7.82, 25.52], [1.56, 5.68, 25.79], [-0.01, 2.41, 26.09], [1.53, 3.77, 26.58], [0.06, 1.97, 28.51], [2.98, 6.28, 28.17], [1.52, 3.88, 28.74], [1.7, 6.77, 31.31], [-3.28, 2.05, 6.52], [0.0, 6.66, 7.21], [-1.64, 3.17, 7.16], [-3.28, 4.59, 7.62], [-1.64, 2.88, 9.29], [-1.64, 0.89, 9.88], [-3.28, 4.2, 9.79], [-1.64, 5.47, 10.41], [-3.28, 3.68, 11.92], [-3.28, 1.69, 12.52], [-1.64, 4.98, 12.52], [-3.28, 6.29, 13.11], [-1.64, 4.49, 14.64], [-1.64, 2.51, 15.23], [-3.28, 5.8, 15.23], [1.64, 7.1, 15.83], [-3.28, 5.31, 17.35], [-3.28, 3.32, 17.95], [1.64, 6.61, 17.95], [0.0, 7.92, 18.55], [-1.64, 6.12, 20.07], [-1.64, 4.14, 20.67], [0.0, 7.43, 20.67], [-1.64, 2.15, 21.26], [0.0, 6.94, 22.79], [-3.28, 4.95, 23.38], [-1.64, 1.66, 23.38], [-3.28, 2.96, 23.98], [-1.63, 1.14, 25.49], [-1.6, 5.62, 25.76], [-3.29, 2.43, 26.09], [-1.6, 3.68, 26.62], [-3.17, 1.97, 28.2], [-0.08, 6.3, 28.08], [-1.63, 3.52, 28.79], [-3.94, 5.56, 31.45], [-2.01, 8.88, 45.32], [-4.46, 8.05, 43.28], [-2.01, 8.88, 41.29], [-4.46, 8.06, 39.33], [-2.01, 8.88, 37.41], [-4.51, 8.02, 35.53], [-2.05, 8.7, 33.18], [-3.71, 7.59, 30.36], [1.27, 7.23, 45.32], [-1.19, 6.41, 43.28], [1.27, 7.23, 41.29], [-1.19, 6.41, 39.33], [1.27, 7.23, 37.41], [-1.11, 6.36, 35.24], [1.49, 7.33, 33.31], [-0.32, 6.08, 30.93], [-8.56, 12.17, 45.32], [2.09, 4.76, 43.28], [-8.56, 12.17, 41.29], [2.09, 4.76, 39.33], [-8.56, 12.17, 37.41], [2.13, 4.78, 35.4], [-11.88, 6.02, 33.6], [-10.27, 11.35, 31.36], [-5.28, 10.52, 45.32], [-7.74, 9.7, 43.28], [-5.28, 10.52, 41.29], [-7.74, 9.7, 39.33], [-5.28, 10.52, 37.41], [-7.72, 9.76, 35.29], [-5.24, 9.71, 32.94], [-7.32, 8.32, 30.27], [-3.64, 5.59, 45.32], [-6.1, 4.76, 43.28], [-3.64, 5.59, 41.29], [-6.1, 4.76, 39.33], [-3.65, 5.59, 37.41], [-6.16, 4.66, 35.29], [-3.76, 5.98, 33.38], [-6.11, 5.02, 31.23], [-0.37, 3.94, 45.32], [-2.83, 3.12, 43.28], [-0.37, 3.94, 41.29], [-2.83, 3.12, 39.33], [-0.37, 3.94, 37.41], [-2.85, 3.16, 35.29], [-0.15, 3.73, 33.24], [-2.99, 3.62, 31.53], [-10.2, 8.88, 45.32], [0.45, 1.47, 43.28], [-10.2, 8.88, 41.29], [0.45, 1.47, 39.33], [-10.2, 8.88, 37.41], [0.42, 1.55, 35.6], [-10.19, 8.77, 33.4], [0.21, 1.43, 30.64], [-6.92, 7.23, 45.32], [-9.38, 6.41, 43.28], [-6.92, 7.23, 41.29], [-9.38, 6.41, 39.33], [-6.92, 7.23, 37.41], [-9.36, 6.38, 35.51], [-7.09, 7.22, 33.33], [-9.74, 5.74, 31.33]], "relaxed_positions_A": [[-9.83, 8.63, 6.52], [-9.83, 6.66, 7.21], [-8.19, 9.75, 7.16], [-9.83, 11.18, 7.62], [-8.19, 9.46, 9.29], [-8.19, 7.47, 9.88], [-9.83, 10.78, 9.79], [-8.19, 12.05, 10.41], [-9.83, 10.26, 11.92], [-9.83, 8.27, 12.52], [-8.19, 11.56, 12.52], [-9.83, 12.87, 13.11], [-8.19, 11.08, 14.64], [-8.19, 9.09, 15.23], [-9.83, 12.38, 15.23], [-8.19, 7.1, 15.83], [-9.83, 11.89, 17.35], [-9.83, 9.9, 17.95], [-8.19, 6.61, 17.95], [-9.83, 7.92, 18.55], [-11.46, 6.12, 20.07], [-8.19, 10.72, 20.67], [-9.83, 7.43, 20.67], [-8.19, 8.73, 21.26], [-9.83, 6.94, 22.79], [-9.83, 11.53, 23.38], [-8.19, 8.24, 23.38], [-9.83, 9.55, 23.98], [-8.23, 7.71, 25.45], [-11.51, 5.39, 25.66], [-9.8, 9.12, 26.01], [-8.28, 9.91, 27.33], [-10.14, 8.49, 29.33], [-10.54, 6.93, 27.74], [-8.98, 11.85, 28.73], [-12.43, 7.16, 31.38], [-6.55, 8.63, 6.52], [-6.55, 6.66, 7.21], [-4.91, 9.75, 7.16], [-6.55, 11.18, 7.62], [-4.91, 9.46, 9.29], [-4.91, 7.47, 9.88], [-6.55, 10.78, 9.79], [-8.19, 5.47, 10.41], [-6.55, 10.26, 11.92], [-6.55, 8.27, 12.52], [-8.19, 4.98, 12.52], [-9.83, 6.29, 13.11], [-8.19, 4.49, 14.64], [-4.91, 9.09, 15.23], [-9.83, 5.8, 15.23], [-4.91, 7.1, 15.83], [-9.83, 5.31, 17.35], [-6.55, 9.9, 17.95], [-4.91, 6.61, 17.95], [-6.55, 7.92, 18.55], [-8.19, 6.12, 20.07], [-8.19, 4.14, 20.67], [-6.55, 7.43, 20.67], [-4.91, 8.73, 21.26], [-6.55, 6.94, 22.79], [-9.83, 4.95, 23.38], [-4.91, 8.24, 23.38], [-6.55, 9.55, 23.98], [-4.87, 7.7, 25.46], [-8.36, 5.57, 25.83], [-6.54, 8.88, 26.23], [-4.91, 10.14, 26.94], [-6.04, 9.8, 29.62], [-6.65, 6.65, 28.11], [-5.53, 11.53, 28.65], [-8.92, 5.47, 31.28], [-3.28, 8.63, 6.52], [-3.27, 6.66, 7.21], [-4.91, 3.17, 7.16], [-6.55, 4.59, 7.62], [-4.91, 2.88, 9.29], [-1.64, 7.47, 9.88], [-6.55, 4.2, 9.79], [-4.91, 5.47, 10.41], [-6.55, 3.68, 11.92], [-3.28, 8.27, 12.52], [-4.91, 4.98, 12.52], [-6.55, 6.29, 13.11], [-4.91, 4.49, 14.64], [-4.91, 2.51, 15.23], [-6.55, 5.8, 15.23], [-1.64, 7.1, 15.83], [-6.55, 5.31, 17.35], [-6.55, 3.32, 17.95], [-1.64, 6.61, 17.95], [-3.28, 7.92, 18.55], [-4.91, 6.12, 20.07], [-4.91, 4.14, 20.67], [-3.28, 7.43, 20.67], [-1.64, 8.73, 21.26], [-3.28, 6.94, 22.79], [-6.55, 4.95, 23.38], [-1.64, 8.24, 23.38], [-3.28, 9.55, 23.98], [-1.67, 7.7, 25.5], [-4.84, 5.65, 25.97], [-3.3, 9.04, 26.08], [-4.96, 3.66, 26.79], [-2.61, 8.89, 29.42], [-2.98, 6.27, 28.23], [-5.3, 4.35, 28.85], [-8.0, 7.98, 31.19], [-0.0, 2.05, 6.52], [0.0, 0.08, 7.21], [-11.46, 9.75, 7.16], [0.0, 4.59, 7.62], [-11.46, 9.46, 9.29], [-11.46, 7.47, 9.88], [0.0, 4.2, 9.79], [1.64, 5.47, 10.41], [0.0, 3.68, 11.92], [0.0, 1.69, 12.52], [1.64, 4.98, 12.52], [0.0, 6.29, 13.11], [1.64, 4.49, 14.64], [-11.46, 9.09, 15.23], [0.0, 5.8, 15.23], [-11.46, 7.1, 15.83], [0.0, 5.31, 17.35], [0.0, 3.32, 17.95], [-11.46, 6.61, 17.95], [0.0, 1.33, 18.55], [1.64, 6.12, 20.07], [1.64, 4.14, 20.67], [0.0, 0.85, 20.67], [-11.46, 8.73, 21.26], [0.0, 0.36, 22.79], [0.0, 4.95, 23.38], [-11.46, 8.24, 23.38], [0.0, 2.96, 23.98], [-11.43, 7.73, 25.54], [1.62, 5.54, 25.85], [-0.0, 2.4, 26.09], [1.62, 3.58, 26.87], [-0.18, 2.48, 29.03], [2.05, 6.93, 28.24], [1.7, 3.64, 29.0], [1.2, 7.94, 31.25], [-3.28, 2.05, 6.52], [0.0, 6.66, 7.21], [-1.64, 3.17, 7.16], [-3.28, 4.59, 7.62], [-1.64, 2.88, 9.29], [-1.64, 0.89, 9.88], [-3.28, 4.2, 9.79], [-1.64, 5.47, 10.41], [-3.28, 3.68, 11.92], [-3.28, 1.69, 12.52], [-1.64, 4.98, 12.52], [-3.28, 6.29, 13.11], [-1.64, 4.49, 14.64], [-1.64, 2.51, 15.23], [-3.28, 5.8, 15.23], [1.64, 7.1, 15.83], [-3.28, 5.31, 17.35], [-3.28, 3.32, 17.95], [1.64, 6.61, 17.95], [0.0, 7.92, 18.55], [-1.64, 6.12, 20.07], [-1.64, 4.14, 20.67], [0.0, 7.43, 20.67], [-1.64, 2.15, 21.26], [0.0, 6.94, 22.79], [-3.28, 4.95, 23.38], [-1.64, 1.66, 23.38], [-3.28, 2.96, 23.98], [-1.64, 1.1, 25.5], [-1.55, 5.64, 25.88], [-3.32, 2.35, 26.11], [-1.65, 3.65, 26.63], [-3.1, 1.74, 28.21], [-0.35, 5.49, 29.56], [-2.07, 3.61, 28.72], [-4.72, 6.86, 31.22], [-2.59, 10.14, 45.01], [-5.05, 9.32, 42.97], [-2.59, 10.14, 40.97], [-5.05, 9.32, 39.01], [-2.59, 10.14, 37.1], [-5.09, 9.33, 35.33], [-2.58, 10.02, 33.09], [-4.55, 8.37, 29.7], [0.69, 8.49, 45.01], [-1.77, 7.67, 42.97], [0.69, 8.49, 40.97], [-1.77, 7.67, 39.01], [0.68, 8.49, 37.1], [-1.81, 7.64, 35.17], [0.58, 8.46, 33.12], [-0.72, 8.2, 30.07], [-9.14, 13.43, 45.01], [1.5, 6.02, 42.97], [-9.14, 13.43, 40.97], [1.5, 6.03, 39.01], [-9.14, 13.43, 37.1], [1.54, 6.02, 35.2], [-12.26, 6.84, 33.38], [-10.99, 12.58, 31.2], [-5.86, 11.78, 45.01], [-8.32, 10.96, 42.97], [-5.86, 11.78, 40.97], [-8.32, 10.96, 39.01], [-5.87, 11.78, 37.1], [-8.3, 10.95, 35.3], [-5.96, 11.38, 33.14], [-8.0, 9.05, 29.28], [-4.23, 6.85, 45.01], [-6.68, 6.02, 42.97], [-4.23, 6.85, 40.97], [-6.68, 6.03, 39.01], [-4.23, 6.85, 37.1], [-6.7, 5.99, 35.18], [-4.42, 7.26, 33.16], [-6.91, 6.16, 31.19], [-0.95, 5.2, 45.01], [-3.41, 4.38, 42.97], [-0.95, 5.2, 40.97], [-3.41, 4.38, 39.01], [-0.95, 5.2, 37.1], [-3.4, 4.43, 35.01], [-0.77, 5.29, 33.08], [-3.31, 5.28, 31.1], [-10.78, 10.14, 45.01], [-0.13, 2.73, 42.97], [-10.78, 10.14, 40.97], [-0.13, 2.73, 39.01], [-10.78, 10.14, 37.1], [-0.16, 2.79, 35.2], [-10.7, 10.07, 33.3], [-0.26, 2.51, 31.13], [-7.5, 8.49, 45.01], [-9.96, 7.67, 42.97], [-7.5, 8.49, 40.97], [-9.96, 7.67, 39.01], [-7.5, 8.49, 37.1], [-9.92, 7.66, 35.29], [-7.65, 8.71, 33.03], [-10.17, 7.2, 31.01]], "largest_force_eV_per_A": 0.802}, "notes_on_the_results": {"warnings": ["The Fermi level has reached r²SCAN's own conduction band, whose carriers hold it back, so the barriers are less sure. The edges are read just behind the relaxed atoms.", "A negative barrier's size isn't reliable, since the edges were corrected after the charge had settled, and the k-mesh misses the band's extremum. It means that there is little or no barrier, and that the other is about the gap.", "The joined cell has rearranged, moving an atom of O in AgInO₂ by 4.1 Å and an atom of Tm in TmMg by 2.9 Å, and another search could end elsewhere.", "The crystals have begun to react or mix, and the values include that. These atoms have lost at least half of their shortest bonds to their own crystal, and are bonded to the other: 3 O of AgInO₂ (from In to Tm), 2 In of AgInO₂ (from O to Tm), 5 O of AgInO₂ (from In to Mg), 3 Ag of AgInO₂ (from O to Tm) and 1 Tm of TmMg (from Mg to O).", "Relaxation hadn't settled in the joined cell (0.80 eV/Å)."]}, "run_times": ["structure search with the learned potential PET-MAD and D3 (244 atoms): 918 s on 16 vCPUs (AMD EPYC).", "r²SCAN+rVV10 potentials and edges of a bulk crystal in our DFT code (4 atoms): 7 s on 16 vCPUs (Intel Xeon).", "HSE06 band edges of a bulk crystal in our DFT code (4 atoms): 6 s on 16 vCPUs (AMD EPYC).", "r²SCAN+rVV10 relaxation of a slab in our DFT code, 5 runs (64 to 244 atoms): 60 to 3,974 s each on 16 vCPUs (AMD EPYC).", "r²SCAN+rVV10 single point of a slab in our DFT code (244 atoms): 334 s on 60 vCPUs (AMD EPYC).", "r²SCAN+rVV10 single point of a slab in our DFT code, 2 runs (64 to 180 atoms): 31 to 295 s each on 16 vCPUs (Intel Xeon)."]}